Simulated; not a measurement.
{"title": "C dissolved in Nb₂N, between its sites and at its vacancies", "series": ["C in conducting nitrides, at vacancies", "C in conducting nitrides, between the sites", "Light impurities in Nb₂N, at N vacancies", "Light impurities in Nb₂N, at Nb vacancies", "Light impurities in Nb₂N, between the sites"], "method": "Plane-wave PAW DFT in VASP 6.6.1, in a neutral periodic cell of the ideal crystal, of fixed size, with no spin–orbit coupling. The supercells have no spin, though PBEsol tested the guest's main structures for a moment. The learned potentials PET-OMat-S 1.0 and PET-MAD-S 1.6 proposed structures and shaped the optimiser's steps, and give none of the values. r²SCAN relaxed them with quicker settings: a coarse 2×2×2 k-mesh, a smearing of 0.2 eV, a cutoff of 400 eV, and softer PAW datasets, some with fewer semicore shells. Those also gave the guest's force constants, by central differences with the host held still. Its final energies are single points at 500 eV, with the recommended or harder datasets, on a 5×5×5 mesh in the coarse mesh's density (Harris's energy), extrapolated from a smearing of 0.1 eV to none. For those each structure was given any symmetry that it had within 0.1 Å, and stretched to those datasets' lattice, which was relaxed at 800 eV. r²SCAN+rVV10, PBEsol and RPBE gave single points at those structures on the coarse mesh, stretched to each one's own lattice (for r²SCAN+rVV10 only to first order, by the pressure), and take r²SCAN's correction for the mesh and its force constants. Each relaxed its own gases and elements.", "search": "Each potential relaxed the guest from starts all over the crystal and within 2.8 Å of each vacancy, and shook the lowest forms. Forms with a neighbour of another element in the vacancy, and the guest at that neighbour's site, were also sought. r²SCAN screened the unlike low ones by single points, and relaxed the likeliest. A lower form can be missed, and the guest meets no other defect or guest. Twenty random cases were searched again, harder and from another seed but with the same potentials. They gave no lower interstitial, and one trap that was 0.04 eV lower. ", "definitions": "A solution energy is that of putting one guest atom in the crystal, in the lowest form found, and is positive where that costs energy. It's static unless it has the zero-point energies, of the guest and the gas alone. At a vacancy the guest may take the empty site or lie beside it, and the removed atom joins its own pure element (N₂ gas; body-centred cubic Nb), so those energies are lower in a crystal that is poor in that element, and the sites are not for one equilibrium. A binding energy is that gained when an interstitial guest meets a vacancy that is already there. A solubility is the guests per host atom in equilibrium with 1 bar of each named gas, for an ideal gas and guests that don't meet. Above about −2 it only says how far the guest's activity must fall for the solution to be dilute, and any compound that the guest forms with the host would cap it. Values at a temperature count the guest's own harmonic vibrations and its equivalent places, but not the host's vibrations, expansion, melting or changes of phase, which can be worth a decade or two. A relaxation volume is the defect's swelling of the crystal at a fixed shape: the rise in the cell's pressure times its volume, over the bulk modulus for an even scaling of the perfect crystal. A free crystal's can differ much where the crystal is anisotropic or its atoms shift under pressure, and a small one even in sign. The strain energy is roughly what the even swelling would release, and hasn't been taken off.", "known_errors": "We found no sound measurement for this sort of guest and host, so these values are unchecked. In tests, a still finer mesh moved solution and binding energies by up to 0.07 eV (6%) in eight cases, harder datasets at 600 eV by up to 0.04 eV (1%) in six, and a self-consistent density moved five solution energies by up to 0.03 eV (1%). Seventeen metals' vacancies were within 3% of a second program's. The fine mesh's own correction can be 0.6 eV (20 to 60%), so the other methods, which borrow it, aren't wholly independent. The cell's size wasn't tested. Relaxation volumes come from the coarse mesh, and were up to 12% off for five interstitials, and probably about 20% for copper's vacancy, though one doubtful test gave 50%.", "doubts": ["Some of these results are doubtful; see the notes after them."], "host": {"name": "Nb₂N", "structure": "ε-Fe₂N type, a hexagonal metal with half its octahedral holes filled", "space_group": "P-31m (162)", "r²SCAN lattice constants, Å": [5.302, 5.302, 4.974], "r²SCAN bulk modulus, under a uniform stretch with no relaxation, GPa": 272, "supercell": "108 sites, about 12 Å or more from their images", "formation energy, eV per atom": {"r²SCAN": -1.06, "r²SCAN+rVV10": -1.11, "PBEsol": -1.08, "RPBE": -0.82}, "r²SCAN mean Bader charges, e": {"Nb": 0.87, "N": -1.75}}, "forms": {"as an interstitial": {"solution energy, eV": {"from diamond": {"static": {"r²SCAN": -0.59, "r²SCAN+rVV10": -0.61, "PBEsol": -0.5, "RPBE": -0.44}}, "from CH₄, leaving H₂": {"static": {"r²SCAN": 0.75, "r²SCAN+rVV10": 0.61, "PBEsol": 0.79, "RPBE": 1.0}, "with zero-point energies": {"r²SCAN": 0.2, "r²SCAN+rVV10": 0.06, "PBEsol": 0.26, "RPBE": 0.47}}}, "agreement": "r²SCAN, r²SCAN+rVV10, PBEsol and RPBE put the static solution energy from diamond from -0.61 to -0.44 eV, a spread of 29% of r²SCAN's value.", "log₁₀ of the solubility in this form": {"under CH₄ and H₂": {"100 °C": {"r²SCAN": 0.5, "r²SCAN+rVV10": 2.4, "PBEsol": -0.3, "RPBE": -3.2}, "400 °C": {"r²SCAN": 2.7, "r²SCAN+rVV10": 3.7, "PBEsol": 2.3, "RPBE": 0.7}, "800 °C": {"r²SCAN": 4.0, "r²SCAN+rVV10": 4.6, "PBEsol": 3.7, "RPBE": 2.7}}}, "r²SCAN's lowest form": {"form": "The guest is on a site of N, 0.02 Å from its centre. An atom of N (4.0 Å from the guest) lies off the sites, or shares one.", "guest's nearest atoms' distances, Å": {"Nb": [2.18, 2.18, 2.19, 2.19, 2.19, 2.19]}, "guest's Bader charge, e": -1.88, "guest's Bader volume, Å³": 10.8, "quanta of the guest's vibrations, meV": [76, 78, 80], "relaxation volume, Å³": 4.1, "strain energy of the fixed cell, eV": 0.01, "atoms around the guest (x y z from it, Å)": "Nb 0.87 1.57 1.23; Nb -0.92 -1.53 -1.25; Nb 0.91 -1.52 1.28; Nb -0.87 1.53 -1.30; Nb 1.79 -0.04 -1.27; Nb -1.78 -0.03 1.29; N 2.67 -1.54 0.02; N -2.68 -1.53 0.02; N 0.00 3.09 -0.11"}, "other low forms": [{"static energy over that form, eV": {"r²SCAN": 0.05, "r²SCAN+rVV10": 0.05, "PBEsol": 0.04, "RPBE": 0.04}, "in r²SCAN": {"form": "The guest is on a site of N, 0.14 Å from its centre. An atom of N (2.7 Å from the guest) lies off the sites, or shares one.", "guest's nearest atoms' distances, Å": {"Nb": [2.15, 2.15, 2.15, 2.22, 2.22, 2.22], "N": [2.66]}, "guest's Bader charge, e": -1.8, "guest's Bader volume, Å³": 10.4, "quanta of the guest's vibrations, meV": [76, 76, 81], "relaxation volume, Å³": 4.0, "strain energy of the fixed cell, eV": 0.01, "atoms around the guest (x y z from it, Å)": "Nb 1.80 -0.04 -1.18; Nb -0.86 1.58 -1.18; Nb -0.94 -1.54 -1.18; Nb 0.86 1.53 1.36; Nb -1.75 -0.02 1.36; Nb 0.90 -1.51 1.36; N 0.00 0.00 2.66; N 2.67 -1.55 0.13; N 0.01 3.09 0.13; N -2.68 -1.54 0.13"}}, {"static energy over that form, eV": {"r²SCAN": 0.08, "r²SCAN+rVV10": 0.09, "PBEsol": 0.07, "RPBE": 0.06}, "in r²SCAN": {"form": "The guest is on a site of N, 0.03 Å from its centre. An atom of N (3.1 Å from the guest) lies off the sites, or shares one.", "guest's nearest atoms' distances, Å": {"Nb": [2.18, 2.18, 2.19, 2.19, 2.19, 2.19]}, "guest's Bader charge, e": -1.92, "guest's Bader volume, Å³": 10.9, "quanta of the guest's vibrations, meV": [77, 79, 80], "relaxation volume, Å³": 4.3, "strain energy of the fixed cell, eV": 0.01, "atoms around the guest (x y z from it, Å)": "Nb 1.80 -0.02 1.24; Nb -1.80 -0.02 -1.24; Nb -0.88 1.54 1.28; Nb 0.88 1.54 -1.28; Nb -0.90 -1.56 1.24; Nb 0.90 -1.56 -1.24; N 0.00 3.06 0.00; Nb 1.76 3.06 1.29"}}]}, "at the N vacancy": {"site": "N has 2 kinds of site, and its lowest vacancy found is on the Wyckoff site 2d with or without the guest.", "lone vacancy's formation energy, eV": {"r²SCAN": 3.68, "r²SCAN+rVV10": 3.85, "PBEsol": 3.82, "RPBE": 2.94}, "solution energy, with the making of the vacancy, eV": {"from diamond": {"static": {"r²SCAN": 1.08, "r²SCAN+rVV10": 1.23, "PBEsol": 1.33, "RPBE": 0.57}}, "from CH₄, leaving H₂": {"static": {"r²SCAN": 2.43, "r²SCAN+rVV10": 2.45, "PBEsol": 2.62, "RPBE": 2.02}, "with zero-point energies": {"r²SCAN": 1.88, "r²SCAN+rVV10": 1.9, "PBEsol": 2.09, "RPBE": 1.48}}}, "binding energy, eV": {"static": {"r²SCAN": 2.0, "r²SCAN+rVV10": 2.01, "PBEsol": 1.99, "RPBE": 1.93}, "with zero-point energies": {"r²SCAN": 2.0, "r²SCAN+rVV10": 2.01, "PBEsol": 1.99, "RPBE": 1.93}}, "agreement": "r²SCAN, r²SCAN+rVV10, PBEsol and RPBE put the static binding energy from 1.93 to 2.01 eV, a spread of 4% of r²SCAN's value.", "log₁₀ of the vacancies per host atom that would trap half of the guests": {"100 °C": {"r²SCAN": -26.9, "r²SCAN+rVV10": -27.0, "PBEsol": -26.7, "RPBE": -25.9}, "400 °C": {"r²SCAN": -14.8, "r²SCAN+rVV10": -14.8, "PBEsol": -14.6, "RPBE": -14.2}, "800 °C": {"r²SCAN": -9.2, "r²SCAN+rVV10": -9.2, "PBEsol": -9.1, "RPBE": -8.8}}, "in r²SCAN": {"form": "The guest is on a site of N, 0.0 Å from its centre.", "guest's nearest atoms' distances, Å": {"Nb": [2.19, 2.19, 2.19, 2.19, 2.19, 2.19]}, "guest's Bader charge, e": -1.87, "guest's Bader volume, Å³": 10.8, "quanta of the guest's vibrations, meV": [76, 78, 78], "relaxation volume, Å³": 1.1, "strain energy of the fixed cell, eV": 0.0, "atoms around the guest (x y z from it, Å)": "Nb 0.91 1.53 1.27; Nb -0.91 1.53 -1.27; Nb 1.78 0.03 -1.27; Nb 0.87 -1.55 1.27; Nb -1.78 0.03 1.27; Nb -0.87 -1.55 -1.27; N -2.68 1.55 0.00; N 2.68 1.55 0.00; N 0.00 -3.09 0.00"}}, "at the Nb vacancy": {"lone vacancy's formation energy, eV": {"r²SCAN": 2.91, "r²SCAN+rVV10": 3.1, "PBEsol": 3.19, "RPBE": 2.65}, "solution energy, with the making of the vacancy, eV": {"from diamond": {"static": {"r²SCAN": 2.4, "r²SCAN+rVV10": 2.57, "PBEsol": 2.77, "RPBE": 2.23}}, "from CH₄, leaving H₂": {"static": {"r²SCAN": 3.74, "r²SCAN+rVV10": 3.79, "PBEsol": 4.06, "RPBE": 3.68}, "with zero-point energies": {"r²SCAN": 3.19, "r²SCAN+rVV10": 3.23, "PBEsol": 3.52, "RPBE": 3.14}}}, "binding energy, eV": {"static": {"r²SCAN": -0.08, "r²SCAN+rVV10": -0.08, "PBEsol": -0.08, "RPBE": -0.02}, "with zero-point energies": {"r²SCAN": -0.07, "r²SCAN+rVV10": -0.07, "PBEsol": -0.07, "RPBE": -0.02}}, "agreement": "r²SCAN, r²SCAN+rVV10, PBEsol and RPBE put the static binding energy from -0.08 to -0.02 eV, a spread of 75% of r²SCAN's value.", "note": "The guest is hardly bound, or repelled, at the places tried near that vacancy, and one further off may bind it more.", "in r²SCAN": {"form": "The guest lies 2.11 Å from the nearest site, which is one of Nb. Site with no atom of its own within 0.7 Å: Nb (2.1 Å from the guest).", "guest's nearest atoms' distances, Å": {"Nb": [2.13, 2.13, 2.13, 2.15, 2.25], "N": [2.65, 2.65]}, "guest's Bader charge, e": -1.56, "guest's Bader volume, Å³": 11.8, "quanta of the guest's vibrations, meV": [54, 79, 88], "relaxation volume, Å³": -0.3, "strain energy of the fixed cell, eV": 0.0, "atoms around the guest (x y z from it, Å)": "Nb -0.78 -1.49 1.30; Nb 0.88 -1.46 -1.28; Nb 0.91 1.48 -1.24; Nb -0.86 1.53 1.25; Nb 1.82 0.05 1.32; N 0.11 0.04 -2.65; N 0.05 0.03 2.65; N 0.03 -3.03 0.00; N -2.64 1.60 0.05; N 2.71 1.56 0.04"}}}, "notes_on_the_results": {"doubts": ["This crystal has empty places, and in the lowest interstitial at least one of its atoms has left its own site, which may take a high barrier. The values assume that such an atom stays near, though it may go off altogether and leave the guest with a vacancy. By the quicker settings, the guest in the undisturbed crystal lies about 0.1 eV higher, and would have a higher solution energy, a stronger binding to vacancies and perhaps a lower barrier, by up to that much."]}, "run_times": ["a perfect crystal, relaxed in r²SCAN in VASP, 4 runs (1 to 9 atoms): 56 to 1,319 s each on 32 vCPUs (AMD EPYC, Intel Xeon).", "a perfect crystal, relaxed in PBEsol in VASP, 3 runs (1 to 9 atoms): 43 to 867 s each on 32 vCPUs (AMD EPYC).", "a perfect crystal, relaxed in RPBE in VASP, 3 runs (1 to 9 atoms): 35 to 990 s each on 32 vCPUs (AMD EPYC, Intel Xeon).", "a perfect crystal, relaxed in r²SCAN+rVV10 in VASP, 3 runs (1 to 9 atoms): 68 to 2,214 s each on 32 vCPUs (AMD EPYC, Intel Xeon).", "a reference gas, relaxed in r²SCAN in VASP, with its vibrations, 3 runs (2 to 5 atoms): 197 to 443 s each on 16 vCPUs (AMD EPYC).", "a reference gas, relaxed in PBEsol in VASP, with its vibrations, 3 runs (2 to 5 atoms): 131 to 223 s each on 16 vCPUs (AMD EPYC).", "a reference gas, relaxed in RPBE in VASP, with its vibrations, 3 runs (2 to 5 atoms): 90 to 269 s each on 16 vCPUs (AMD EPYC, Intel Xeon).", "a reference gas, relaxed in r²SCAN+rVV10 in VASP, with its vibrations, 3 runs (2 to 5 atoms): 550 to 2,214 s each on 16 vCPUs (AMD EPYC).", "single points in r²SCAN and r²SCAN+rVV10 in VASP, with Bader charges by critic2, and r²SCAN's levels on the fine mesh, 14 runs (107 to 109 atoms): 4,376 to 15,981 s each on 32 vCPUs (AMD EPYC, Intel Xeon).", "a PBEsol single point in VASP, on the coarse mesh, 14 runs (107 to 109 atoms): 639 to 2,007 s each on 16 vCPUs (AMD EPYC, Intel Xeon).", "a RPBE single point in VASP, on the coarse mesh, 14 runs (107 to 109 atoms): 891 to 2,496 s each on 16 vCPUs (AMD EPYC, Intel Xeon).", "a search for forms and paths with the learned potential PET-OMat-S 1.0, which only proposes structures (109 atoms): 993 s on 8 vCPUs (Intel Xeon).", "a search for forms and paths with the learned potential PET-MAD-S 1.6, which only proposes structures (109 atoms): 1,707 s on 8 vCPUs (Intel Xeon).", "the choice of the next runs, with any further paths from the learned potential PET-OMat-S 1.0, 10 runs: 2 to 663 s each on 4 vCPUs (AMD EPYC, Intel Xeon).", "a r²SCAN single point in VASP, to screen a proposed structure, 77 runs (107 to 109 atoms): 594 to 1,797 s each on 16 vCPUs (AMD EPYC, Intel Xeon).", "a r²SCAN relaxation in VASP, with the guest's force constants, 11 runs (108 to 109 atoms): 1,768 to 3,751 s each on 32 vCPUs (AMD EPYC, Intel Xeon).", "a r²SCAN search for a saddle in VASP, with the guest's force constants and a descent to its ends, 6 runs (109 atoms): 4,648 to 12,254 s each on 32 vCPUs (AMD EPYC, Intel Xeon).", "PBEsol single points in VASP, with and without spin, 4 runs (108 to 109 atoms): 1,730 to 2,961 s each on 16 vCPUs (AMD EPYC, Intel Xeon).", "a search for single sites' forms with the learned potential PET-MAD-S 1.6, which only proposes structures, 2 runs (107 atoms): 662 to 933 s each on 4 vCPUs (AMD EPYC).", "a search for single sites' forms with the learned potential PET-OMat-S 1.0, which only proposes structures, 2 runs (107 atoms): 535 to 771 s each on 4 vCPUs (AMD EPYC).", "a r²SCAN relaxation in VASP, 2 runs (107 atoms): 1,210 to 2,294 s each on 32 vCPUs (AMD EPYC, Intel Xeon).", "a search for the guest's forms at a vacancy with the learned potential PET-OMat-S 1.0, which only proposes structures, 4 runs (108 atoms): 143 to 270 s each on 8 vCPUs (AMD EPYC, Intel Xeon).", "a search for the guest's forms at a vacancy with the learned potential PET-MAD-S 1.6, which only proposes structures, 2 runs (108 atoms): 229 to 367 s each on 8 vCPUs (AMD EPYC)."]}